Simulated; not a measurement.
{"what": "One Ar atom of 50 eV hits a monolayer of WS₂, along the normal, as an ion from a plasma would", "aimed_at": "a point 0.1 Å from the highest atom, which is S", "series": "Other records change one of the energy, the projectile, the angle, the aim and the surface.", "method": "Born–Oppenheimer dynamics on r²SCAN forces from plane-wave PAW DFT in VASP, at a cutoff of 400 eV, with the PAW files S_GW, W_sv_GW and Ar_GW, the Γ point, Gaussian smearing of 0.08 eV and no dipole correction. Our script moved the atoms by velocity Verlet, with a varying time step. The slab was relaxed in r²SCAN, to forces of 0.01 eV/Å, and starts at rest, with no thermal or zero-point motion. The Ar arrives as a neutral atom with 50 eV far from the surface, and stands for an ion that has been neutralised on its way in. Atoms over 7.1 Å to the side of the first contact have a weak friction, which takes up what would have spread sideways, unless the projectile has touched them or they're off their sites. Spin-polarised states are tried as atoms come loose. They're also tried every 70 steps while a bond is broken. From 316 fs on, up to 32 more trials come every four steps while a recoil of B, C, N, O, S, Se, Mo or W that has been torn from its bonds has no moment, or has come back with a high spin (when a lower one is tried), and up to 20 of them every ten steps while a bond is broken and there's no spin. A torn recoil counts as loose. If a trial's state is lower, and the atom or group that gains the moment is loose, that gets the difference back as motion, having been pulled back by too high a state. Otherwise the difference is lost. Whatever comes clear of the slab is taken out of the cell, and its energy is corrected for the rest of its way by calculating it and the slab apart. The run ends 60 fs after the last atom had 1 eV or was on its way out, or at a limit of time or steps. It goes on for up to 510 fs after the hardest collision while a halogen, or a projectile heavier than He, is driven in and most of the energy is potential, since it may then rebound. This one first stopped at 316 fs, and was continued in case a displaced atom had been slow only at its turning point. If a bond has changed, or the slab has gained or lost an atom, it's then relaxed with its back held, which is a sudden quench. Any fall to another spin state that VASP made by itself, between trials, counts in the total's error.", "surface": "The sheet has the bulk crystal's lattice, and hangs free. For this impact it was repeated sideways, to 2.25 times the area. The cell is W₃₆S₇₂, over 313 Å², and 3.1 Å thick.", "known_errors": "This is one trajectory, and no yield or mean. The first collision changes smoothly with the aim and the energy, but what leaves and what damage stays can change wholly with a shift of a few tenths of an Å, as a real surface's vibrations would bring. The surface is undamaged, where one under a plasma is soon disordered. The electrons stay in their ground state, so an ion's neutralisation energy and any heating of the electrons are left out. Along the part of its path that lies no more than 1 Å outside the slab, Lindhard and Scharff's formula puts the projectile's loss to them at 0.1 eV (under 1% of its energy), which is only a rough guide for so slow an atom, and ignores the slab's gap, which should lessen it. The usual cells' sizes and frictions were tested with the learned potential NEP89 and a ZBL repulsion, on 780 impacts of Ar at 25 to 75 eV on 13 surfaces, against cells of about 800 to 1,500 atoms, which for the amorphous ones were wider but no deeper. The projectile's fate was the same in 97%, and the energy that it kept differed by a mean 0.4% of the impact's. Where either cell lost an atom off its top, both lost as many in about 70%. The counts of broken bonds differed by 28% of their mean. The sheet has no substrate, which would stiffen it, and could catch or send back what passes through. This sort of impact hasn't been checked against measurements.", "depths": "Depths count down from the host's top, which is the highest atom of its own elements in the slab at rest, outside any loose molecule, and are negative above that. Bonds are judged by distance.", "first_atoms_near_the_line_of_flight_in_r²SCAN": [{"atom": "S", "depth_Å": 0.0, "off_the_line_by_Å": 0.1, "bonded_to": "3 W", "its_shortest_bond_Å": 2.41, "Bader_charge_e": -0.7}, {"atom": "W", "depth_Å": 1.56, "off_the_line_by_Å": 1.73, "bonded_to": "6 S", "its_shortest_bond_Å": 2.41, "Bader_charge_e": 1.41}, {"atom": "W", "depth_Å": 1.56, "off_the_line_by_Å": 1.87, "bonded_to": "6 S", "its_shortest_bond_Å": 2.41, "Bader_charge_e": 1.41}, {"atom": "W", "depth_Å": 1.56, "off_the_line_by_Å": 1.9, "bonded_to": "6 S", "its_shortest_bond_Å": 2.41, "Bader_charge_e": 1.41}], "the_hardest_collision": {"about": "The step with the greatest force on the projectile, before anything had left. Its potential energy counts from the slab at rest and the projectile far away, and is a single point in each method on r²SCAN's structures.", "fs": 18.6, "depth_Å": -1.15, "nearest_atom": "S", "distance_Å": 1.36, "r²SCAN_force_eV_per_Å": 69.6, "the_projectile's_kinetic_energy_eV": 18.55, "potential_energy_eV": {"r²SCAN": 23.03, "r²SCAN+rVV10": 22.85, "PBEsol": 22.16, "RPBE": 23.5, "HSE06": 23.32}, "the_methods'_spread": "1.34 eV, which is 3% of the impact's energy"}, "afterwards": {"about": "The slab was relaxed in r²SCAN to forces of 0.04 eV/Å, which can leave a few tenths of an eV of strain. The lasting energy is that of this slab, and of each atom or group that was taken out, relaxed and at rest, over the untouched slab's and the free projectile's. The other methods' are single points on r²SCAN's structures. One k-point couples the damage to its periodic images, so each method's value includes +0.02 eV, by which a shifted 2×2 mesh changes r²SCAN's on the same structures. Places are given less the layer's own drift and ripples.", "lasting_energy_eV (negative is downhill)": {"r²SCAN": 9.96, "r²SCAN+rVV10": 10.27, "PBEsol": 10.63, "RPBE": 8.78}, "methods_on_its_sign": "they agree", "starting_places_with_no_like_atom_within_1_Å": "2 S", "the_furthest_moves_of_over_1_Å": ["S from -0.09 -0.03 0.00 to 3.03 -0.01 -5.01"]}, "tests": [{"test": "The whole impact again in PBEsol, on the slab relaxed in that at the same lattice", "note": "This one first stopped at 310 fs, and was continued in case a displaced atom had been slow only at its turning point.", "outcome": "The Ar is reflected, and keeps 0.77 eV (1.5% of its energy). Knocked out through the back: S. Once relaxed, atoms of the slab that have moved by over 1 Å: 1 S (it began level with the host's top), of which 1 took a like atom's place. The furthest move is 3.21 Å. Bonds between its remaining atoms that are broken: none. New ones: none.", "the_projectile's_greatest_depth_Å": -0.61, "the_fastest_recoil_eV": 32.99}, {"test": "The whole impact again in RPBE, on the slab relaxed in that at the same lattice", "outcome": "The Ar is reflected, and keeps 1.31 eV (2.6% of its energy). Knocked out through the back: S and S. Once relaxed, atoms of the slab that have moved by over 1 Å: none. The furthest move is 0.16 Å. Bonds between its remaining atoms that are broken: none. New ones: 3 W–W (2.84 Å).", "the_projectile's_greatest_depth_Å": -0.66, "the_fastest_recoil_eV": 32.81}], "starting_structure": {"about": "36 atoms at and beneath the first contact, relaxed in r²SCAN. All places are in Cartesian Å, with x and y from the aim, and z from the host's top. The line of flight crosses x = y = 0 at z = 0.00.", "cell": [[-9.512, 16.475, 0.0], [-9.512, -16.475, 0.0], [0.0, 0.0, 17.1]], "r²SCAN_gap_on_these_k-points_eV": 2.03, "atoms": ["S -0.09 -0.03 0.00", "S 3.08 -0.03 0.00", "S 1.49 2.71 0.00", "S 1.49 -2.78 0.00", "S -1.68 2.71 0.00", "S -1.68 -2.78 0.00", "S -3.26 -0.03 0.00", "S 4.66 2.71 0.00", "S 4.66 -2.78 0.00", "S -0.09 5.46 0.00", "S -0.09 -5.53 0.00", "S -4.85 2.71 0.00", "S -4.85 -2.78 0.00", "S 6.25 -0.03 0.00", "S 3.08 5.46 0.00", "W 1.49 0.88 -1.56", "W -0.09 -1.86 -1.56", "W -1.68 0.88 -1.56", "W 3.08 -1.87 -1.56", "W -0.09 3.63 -1.56", "W -3.26 -1.86 -1.56", "W 4.66 0.88 -1.56", "W 3.08 3.63 -1.56", "W 1.49 -4.61 -1.56", "W -3.26 3.63 -1.56", "W -1.68 -4.61 -1.56", "W -4.85 0.88 -1.56", "S -0.09 -0.03 -3.13", "S 3.08 -0.03 -3.13", "S 1.49 2.71 -3.13", "S 1.49 -2.78 -3.13", "S -1.68 2.71 -3.13", "S -1.68 -2.78 -3.13", "S -3.26 -0.03 -3.13", "S 4.66 2.71 -3.13", "S 4.66 -2.78 -3.13"]}, "run_times": ["r²SCAN relaxation in VASP (108 atoms): 1,420 s on 32 vCPUs (Intel Xeon).", "single points of a free atom or molecule in VASP, in several spin states (r²SCAN), 2 runs (1 atoms): 32 to 58 s each on 16 vCPUs (AMD EPYC, Intel Xeon).", "a leg of a r²SCAN trajectory in VASP, 8 runs (109 atoms): 1,168 to 8,445 s each on 32 vCPUs (AMD EPYC, Intel Xeon).", "r²SCAN relaxation in VASP, after an impact, 2 runs (107 atoms): 1,564 to 3,085 s each on 32 vCPUs (AMD EPYC).", "single points in VASP (r²SCAN, r²SCAN+rVV10, PBEsol, RPBE), 3 runs (107 to 109 atoms): 513 to 1,482 s each on 32 vCPUs (AMD EPYC, Intel Xeon).", "single points of a free atom or molecule in VASP, in several spin states (r²SCAN, r²SCAN+rVV10, PBEsol, RPBE), 2 runs (1 atoms): 54 to 68 s each on 16 vCPUs (AMD EPYC).", "single point in VASP (r²SCAN), 2 runs (107 to 108 atoms): 692 to 1,304 s each on 32 vCPUs (AMD EPYC, Intel Xeon).", "r²SCAN single point in VASP, with Bader's charges by critic2 (108 atoms): 315 s on 32 vCPUs (AMD EPYC).", "PBEsol relaxation in VASP (108 atoms): 634 s on 32 vCPUs (AMD EPYC).", "single points of a free atom or molecule in VASP, in several spin states (PBEsol), 2 runs (1 atoms): 13 to 30 s each on 16 vCPUs (AMD EPYC, Intel Xeon).", "a leg of a PBEsol trajectory in VASP, 4 runs (109 atoms): 4,450 to 7,702 s each on 32 vCPUs (AMD EPYC, Intel Xeon).", "PBEsol relaxation in VASP, after an impact, 2 runs (107 atoms): 1,695 to 2,268 s each on 32 vCPUs (AMD EPYC, Intel Xeon).", "RPBE relaxation in VASP (108 atoms): 629 s on 32 vCPUs (AMD EPYC).", "single points of a free atom or molecule in VASP, in several spin states (RPBE), 2 runs (1 atoms): 24 to 32 s each on 16 vCPUs (AMD EPYC).", "a leg of a RPBE trajectory in VASP, 3 runs (109 atoms): 829 to 8,125 s each on 32 vCPUs (AMD EPYC).", "RPBE relaxation in VASP, after an impact (106 atoms): 870 s on 32 vCPUs (Intel Xeon).", "single points in VASP (r²SCAN, HSE06), 2 runs (108 to 109 atoms): 3,819 to 7,225 s each on 32 vCPUs (AMD EPYC).", "single points of a free atom or molecule in VASP, in several spin states (r²SCAN, HSE06) (1 atoms): 52 s on 16 vCPUs (AMD EPYC)."]}